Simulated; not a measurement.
{"material": "perovskite CaTiO₃ with 4 La for Ca and 4 Ga for Ti in 8 formula units, with its cations in a quasi-random order, stress-free", "wanted": "its energy against competing phases", "series": ["perovskite ATiO₃ with 4 La for A and 4 Ga for Ti in 8 formula units, with its cations in a quasi-random order, stress-free: A changes", "perovskite CaTiO₃ with 4 La for Ca and 4 M for Ti in 8 formula units, with its cations in a quasi-random order, stress-free: M changes", "perovskite CaTiO₃ with 4 La for Ca in 8 formula units, made neutral, with its cations in a quasi-random order, stress-free: what makes it neutral changes", "perovskite CaTiO₃ with n times 1 La for Ca and 1 Ga for Ti, with its cations in a quasi-random order, stress-free: the share changes"], "method": "Plane-wave PAW DFT in VASP 6.6.1 (a patched build, r10), at 0 K and without spin, in a neutral periodic cell, Ca₄La₄Ti₄Ga₄O₂₄. It has a cutoff of 600 eV, mostly the GW potentials, a correction for Pulay stress, and 8 k-points, moved a quarter of a step off Γ. Its cations' order is the one in that cell whose pair correlations are nearest to a random alloy's. The learned potential PET-MAD searched for distortions from 34 shaken starts, and PBEsol relaxed its lowest 3 minima and went on from the lowest. As the cell repeats, its added La and Ga atoms form an endless network of sites under 4 Å apart. Each functional relaxed the atoms and the lattice itself, and went on downhill wherever a vibration at Γ was unstable, alone or with a strain, whose stiffness was taken from the learned potential. So only distortions with this cell's period were tried. Each other phase has its own search and relaxations, in a cell and on a k-mesh of its own. HSE06's energies are for the r²SCAN+rVV10 structures, as PBEsol's on a fine k-mesh plus the hybrid's change from it on a coarse one.", "definitions": "A formula unit is that of the undoped host, CaTiO₃, with its share of any added or missing atoms. Energies have no zero-point or thermal part, and no surfaces. A cell's framework is the bonds of the cations on Ti's sites, up to 1.3 times each one's mean length. The cell counts as its phase while it keeps most of the ideal framework's bonds, gains few others, and keeps roughly its shape, so it may be tilted, distorted, or rebuilt around a dopant. Coordinations are Hoppe's effective ones. Other compounds of these elements, which weren't tried, may lie lower.", "known_errors": ["These energies have no check against measurements for such oxides.", "In four cases, finer k-meshes moved these energies by up to 1.5 meV per formula unit (6% of that difference), and HSE06's by up to 4 meV (1% of that one).", "A doped cell is one arrangement, and not an average over them. So the arrangement, and the cell's shape, can decide the sign of a change, and of a trend with the share.", "The learned potential slightly favours polar forms. Of the first 135 cells that were searched again from another seed, two ended lower, by 1 and 4 meV per formula unit. "], "a_formula_unit_could_split_into": {"perovskite CaTiO₃": 0.5, "perovskite LaGaO₃": 0.5}, "its energy over the compounds into which it could split, in meV per formula unit": {"r²SCAN+rVV10": 40.9, "PBEsol": 23.5, "LDA": 34.2, "HSE06": 21.8, "methods_agree_on_the_sign": "yes"}, "each_phase_in_r²SCAN+rVV10": {"perovskite": {"space_group": "P1", "a_b_c_A": [3.857, 3.862, 3.854], "volume_per_formula_unit_A3": 57.39, "mean_bond_A_and_coordination": {"Ca": [2.517, 7.8], "La": [2.563, 8.6], "Ti": [1.949, 5.9], "Ga": [1.978, 6.0]}, "framework's_bonds": {"ideal": 48, "lost": 0, "new": 0}, "largest_shift_from_an_ideal_site_A": 0.45, "HSE06_gap_eV": 4.23}, "perovskite CaTiO₃": {"space_group": "Pnma", "a_b_c_A": [3.813, 3.813, 3.802], "volume_per_formula_unit_A3": 55.25, "mean_bond_A_and_coordination": {"Ca": [2.462, 7.7], "Ti": [1.953, 6.0]}, "framework's_bonds": {"ideal": 24, "lost": 0, "new": 0}, "largest_shift_from_an_ideal_site_A": 0.44, "HSE06_gap_eV": 3.97}, "perovskite LaGaO₃": {"space_group": "Pnma", "a_b_c_A": [3.891, 3.891, 3.883], "volume_per_formula_unit_A3": 58.8, "mean_bond_A_and_coordination": {"La": [2.592, 8.6], "Ga": [1.977, 6.0]}, "framework's_bonds": {"ideal": 24, "lost": 0, "new": 0}, "largest_shift_from_an_ideal_site_A": 0.39, "HSE06_gap_eV": 5.5}}, "run_times": ["a search with the learned potential PET-MAD, 3 runs (20 to 40 atoms): 93 to 165 s each on 16 vCPUs (AMD EPYC).", "PBEsol relaxation in VASP, 4 runs (40 atoms): 218 to 380 s each on 32 vCPUs (AMD EPYC, Intel Xeon).", "PBEsol forces on displaced atoms in VASP, 13 runs (40 atoms): 1,190 to 2,485 s each on 32 vCPUs (AMD EPYC, Intel Xeon).", "r²SCAN+rVV10 relaxation in VASP, 2 runs (40 atoms): 817 to 1,985 s each on 32 vCPUs (AMD EPYC).", "PBEsol permittivity and Born charges by perturbation theory in VASP, 2 runs (40 atoms): 1,820 to 2,522 s each on 32 vCPUs (AMD EPYC, Intel Xeon).", "r²SCAN+rVV10 forces on displaced atoms in VASP, 8 runs (40 atoms): 1,139 to 2,198 s each on 32 vCPUs (AMD EPYC, Intel Xeon).", "r²SCAN+rVV10 forces on a crystal that slides across the grid in VASP, 7 runs (20 to 40 atoms): 327 to 3,347 s each on 16 vCPUs (AMD EPYC, Intel Xeon).", "r²SCAN+rVV10 relaxation under constant forces in VASP, 4 runs (40 atoms): 947 to 1,785 s each on 32 vCPUs (AMD EPYC).", "r²SCAN+rVV10 levels on a fine mesh in VASP (40 atoms): 1,084 s on 32 vCPUs (AMD EPYC).", "PBEsol relaxation under constant forces in VASP, 2 runs (40 atoms): 684 to 722 s each on 32 vCPUs (AMD EPYC, Intel Xeon).", "PBEsol levels on a fine mesh in VASP, 2 runs (40 atoms): 764 to 784 s each on 32 vCPUs (AMD EPYC, Intel Xeon).", "LDA relaxation in VASP (40 atoms): 365 s on 32 vCPUs (Intel Xeon).", "LDA forces on displaced atoms in VASP, 3 runs (40 atoms): 444 to 1,764 s each on 32 vCPUs (AMD EPYC, Intel Xeon).", "LDA permittivity and Born charges by perturbation theory in VASP (40 atoms): 1,360 s on 32 vCPUs (AMD EPYC).", "LDA relaxation under constant forces in VASP, 2 runs (40 atoms): 425 to 490 s each on 32 vCPUs (AMD EPYC).", "LDA levels on a fine mesh in VASP (40 atoms): 686 s on 32 vCPUs (AMD EPYC).", "HSE06 single point in VASP, 3 runs (20 to 40 atoms): 429 to 1,031 s each on 32 vCPUs (AMD EPYC, Intel Xeon).", "dielectric-dependent hybrid single point in VASP (40 atoms): 946 s on 32 vCPUs (AMD EPYC).", "PBEsol relaxation in VASP, 5 runs (20 atoms): 103 to 456 s each on 16 vCPUs (AMD EPYC, Intel Xeon).", "PBEsol forces on displaced atoms in VASP, 4 runs (20 atoms): 582 to 747 s each on 16 vCPUs (AMD EPYC).", "r²SCAN+rVV10 relaxation in VASP, 2 runs (20 atoms): 630 to 1,291 s each on 16 vCPUs (AMD EPYC).", "PBEsol permittivity and Born charges by perturbation theory in VASP, 2 runs (20 atoms): 640 to 872 s each on 16 vCPUs (AMD EPYC).", "r²SCAN+rVV10 forces on displaced atoms in VASP, 6 runs (20 atoms): 498 to 1,835 s each on 16 vCPUs (AMD EPYC, Intel Xeon).", "LDA relaxation in VASP, 2 runs (20 atoms): 128 to 141 s each on 16 vCPUs (AMD EPYC).", "LDA forces on displaced atoms in VASP, 4 runs (20 atoms): 151 to 623 s each on 16 vCPUs (AMD EPYC, Intel Xeon).", "PBEsol levels on a fine mesh in VASP, 2 runs (20 atoms): 107 to 323 s each on 16 vCPUs (AMD EPYC, Intel Xeon)."]}